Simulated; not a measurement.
{"series": "Adsorption of H2S and the thiols, RSH, on bare monoclinic ZrO₂(-111)", "what_changes": "the group R", "about": "These values are gathered from the members' own records, and the series may have further members that aren't given here. A pair of members is compared in the methods that have both. The methods disagree on it if two put it in opposite orders, each by more than any stated margin, and it's otherwise too close to tell if one is within that margin. Signs are counted likewise. A percentage is null where the mean size is within the margin. Agreement between methods doesn't show that they're right.", "quantities": [{"quantity": "adsorption energy, in eV", "methods_and_checks": ["Plane-wave PAW DFT, with one adsorbate in a periodic slab's cell. A learned potential proposed the poses, r²SCAN+rVV10 relaxed the best, and the other functionals took its lowest structure, which they relaxed again on metals and left as it was elsewhere, so another form may be lower in them. Each value is for the lowest structure found in which the adsorbate stays whole, counted from the clean slab and the free adsorbate, and is negative for binding. A member that reacted in every start, or in effect in its lowest structure, is missing. Reactions weren't searched for and no barrier was calculated, so a member with no remark on a lower product may be only metastable too. Members can also differ in their cell, as each one's coverage shows, and unlike surfaces in their slab's thickness and in how fully they're ended."], "members": [{"member": "H2S", "note": "0.8 per nm²; S bonded to the surface's Zr at 2.85 Å, hydrogen-bonded; the search also met a lower product of a reaction, at -1.52 eV in r²SCAN+rVV10; its class is unchecked against measurements", "r²SCAN+rVV10": -0.84, "rev-vdW-DF2": -0.75, "RPBE-D3": -0.67, "HSE06-D3": -0.89, "ωB97M-V": -0.79}, {"member": "MeSH", "note": "0.8 per nm²; S bonded to the surface's Zr at 2.81 Å, hydrogen-bonded; the search also met a lower product of a reaction, at -1.60 eV in r²SCAN+rVV10; its class is unchecked against measurements", "r²SCAN+rVV10": -1.05, "rev-vdW-DF2": -0.93, "RPBE-D3": -0.89, "HSE06-D3": -1.12, "ωB97M-V": -1.02}, {"member": "EtSH", "note": "0.8 per nm²; S bonded to the surface's Zr at 2.82 Å, hydrogen-bonded; its class is unchecked against measurements", "r²SCAN+rVV10": -1.1, "rev-vdW-DF2": -0.98, "RPBE-D3": -0.95, "HSE06-D3": -1.2, "ωB97M-V": -1.08}, {"member": "BuSH", "note": "0.8 per nm²; S bonded to the surface's Zr at 2.82 Å, hydrogen-bonded; the search also met a lower product of a reaction, at -1.76 eV in r²SCAN+rVV10; its class is unchecked against measurements", "r²SCAN+rVV10": -1.26, "rev-vdW-DF2": -1.11, "RPBE-D3": -1.1, "HSE06-D3": -1.4, "ωB97M-V": -1.26}], "agreement": {"margin": 0.05, "all methods": {"on_each_member's_sign": {"agree": 4, "disagree": 0}, "on_each_pair's_order": {"agree": 5, "disagree": 0, "too_close_to_tell": 1}}, "rev-vdW-DF2 against r²SCAN+rVV10": {"on_each_member's_sign": {"agree": 4, "disagree": 0}, "on_each_pair's_order": {"agree": 5, "disagree": 0, "too_close_to_tell": 1}, "mean_difference": 0.12, "mean_absolute_difference_as_percent_of_the_mean_size": 11.3, "mean_absolute_difference_in_changes_between_members_as_percent_of_their_mean_size": 13.7}, "RPBE-D3 against r²SCAN+rVV10": {"on_each_member's_sign": {"agree": 4, "disagree": 0}, "on_each_pair's_order": {"agree": 5, "disagree": 0, "too_close_to_tell": 1}, "mean_difference": 0.16, "mean_absolute_difference_as_percent_of_the_mean_size": 15.1, "mean_absolute_difference_in_changes_between_members_as_percent_of_their_mean_size": 4.6}, "HSE06-D3 against r²SCAN+rVV10": {"on_each_member's_sign": {"agree": 4, "disagree": 0}, "on_each_pair's_order": {"agree": 5, "disagree": 0, "too_close_to_tell": 1}, "mean_difference": -0.09, "mean_absolute_difference_as_percent_of_the_mean_size": 8.5, "mean_absolute_difference_in_changes_between_members_as_percent_of_their_mean_size": 22.9}, "ωB97M-V against r²SCAN+rVV10": {"on_each_member's_sign": {"agree": 4, "disagree": 0}, "on_each_pair's_order": {"agree": 5, "disagree": 0, "too_close_to_tell": 1}, "mean_difference": 0.025, "mean_absolute_difference_as_percent_of_the_mean_size": 2.4, "mean_absolute_difference_in_changes_between_members_as_percent_of_their_mean_size": 12.2}}}]}